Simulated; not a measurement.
{"subject": "Diffusion of Nb along the (10-11)[1-210] symmetric tilt boundary of Ru (hcp)", "series": ["Solutes and the host's own atoms diffusing along the (10-11)[1-210] symmetric tilt boundary of Ru (hcp), in which the moving element changes", "Diffusion of Nb along grain boundaries of Ru (hcp), in which the boundary changes", "Diffusion of Nb along the (10-11)[1-210] symmetric tilt boundary of metals, in which the host changes"], "method": "Plane-wave PAW r²SCAN, at a cutoff of 450 eV, with no spin–orbit coupling, zero-point energy, tunnelling or entropy. The periodic cell has 140 sites and one defect, 8.3 Å from its images. Its size is fixed, as are the atoms at its second boundary, 14.4 Å away. The perfect crystal's cell has 96 sites, and meshes that are about as dense. A learned potential proposed the defect's forms and the hops between them, some of several atoms at once, within about 4.5 Å of the boundary. An optimiser of ours then relaxed on r²SCAN's forces the forms that might be lowest, and the forms and saddles of the lowest routes, aiming at 0.03 eV/Å, on 6 k-points and with a Gaussian smearing of 0.25 eV. Those runs had no spin. It passed by those of the host's hops that the potential, corrected by the case's DFT results, put about 0.3 eV or more under their route's top. Hops in which atoms pass from site to site in a ring round the cell were left out. Each relaxed hop was traced from end to end, in steps that move no atom by more than about 1 Å, so a short one may have no points but its ends and its top. No frequencies were calculated. Each energy is a single point on 29 k-points, with a search for lower electronic states, extrapolated from a smearing of 0.15 eV. There the program solves a few k-points and interpolates to the rest, and the search's trials take a coarser mesh. The other methods are such single points on r²SCAN's deciding structures, on 29 k-points, scaled to their own volume of Ru: PBEsol (360 eV, lengths × 0.9954) and RPBE (360 eV, lengths × 1.0116). Lengths, charges and moments are r²SCAN's. A route is a chain of hops that carries Nb on without end, at least partly along the named direction, and its migration barrier is its highest point over that defect's lowest form. A guest and its vacancy or extra atom travel together, within about half the cell's width, so routes on which they part are left out. Each activation energy counts from the lowest state in its own cell, so where the boundary binds the mover it can have a higher one than the crystal and still carry more. An activation energy adds the cost of forming that defect from the lowest state of Nb in the same cell, with the host's atoms taken from or given to the perfect crystal.", "known_errors": "In random cases without a gap, a second search, twice as hard and on another potential, changed the easiest direction's value by 0.03 eV on average (2% of the mean value), and by over 0.1 eV in 4 of 32, and the other direction's by 0.02 eV on average (1% of the mean value), and by over 0.1 eV in 3 of 32. In tests, mostly of metals' grain boundaries, a new search in a cell of about twice the area changed the easiest direction's value by 0.15 eV on average (8% of the mean value), and by over 0.1 eV in 7 of 12, and the other direction's by 0.13 eV on average (6% of the mean value), and by over 0.1 eV in 3 of 11. One ordered boundary or interface at 0 K isn't a real one, which is more disordered and has many routes.", "lab_check": "This sort missed its lab check, of activation energies in metals. Differences between guests in one metal were off by 0.41 eV, or 148% of their measured size. Differences between metals' self-diffusion were off by 0.50 eV, or 54% of their measured size. Most guests' measurements are of the triple product, which includes segregation, and were compared with the route's top over the guest in the perfect crystal. The median of three of our higher-energy boundaries stood for a polycrystal. Each was taken in its easiest direction, though a real polycrystal needs the harder ones too.", "clean_boundary": {"method": "r²SCAN", "crystal": "hcp", "disorientation_deg": 57.59, "energy_J_m2": 0.591, "excess_volume_A": 0.06, "work_of_separation_J_m2": 5.73, "roomiest_hole_radius_A": 1.89, "roomiest_hole_radius_in_the_bulk_A": 1.89, "repeat_in_coincidence_cells": 1, "found_by": "A search of 1,969 trials on interatomic potentials, ranked by the learned PET-MAD, varied the grains' slide, the boundary's number of atoms and its repeat, at the crystal's composition. r²SCAN relaxed the lowest candidates, and this is the lowest of those that ended soundly, or the simplest that ties with it."}, "in_the_perfect_crystal": [{"defect": "Nb on a site", "searched": {"PET-MAD": {"starts": 5, "forms": 1}, "r²SCAN": {"forms": 1}}, "forms": [{"form": "A", "Nb": {"neighbours_A": {"Ru": [2.67, 2.67, 2.67, 2.67, 2.68, 2.68, 2.74, 2.74, 2.74, 2.74, 2.74, 2.74]}, "next_atom_beyond_those_A": 3.77, "Voronoi_volume_A3": 14.0, "from_the_nearest_Ru_site_A": 0.0, "Bader_charge_e": 1.32}, "over_the_lowest_form_eV": {"r²SCAN": 0.0}}], "lowest_form_over_the_lowest_state_of_Nb_here_eV": {"r²SCAN": 0.0, "PBEsol": 0.0, "RPBE": 0.0}}, {"defect": "Nb in place of Ru, with one Ru vacancy", "searched": {"PET-MAD": {"starts": 40, "forms": 11, "paths": 45}, "r²SCAN": {"forms": 5, "paths": 3, "further_tops_looked_at": 1}}, "forms": [{"form": "A", "Nb": {"neighbours_A": {"Ru": [2.62, 2.62, 2.65, 2.65, 2.74, 2.74, 2.74, 2.77, 2.77, 2.81, 2.81]}, "next_atom_beyond_those_A": 3.66, "Voronoi_volume_A3": 15.5, "from_the_nearest_Ru_site_A": 0.16, "Bader_charge_e": 1.31}, "emptiest_Ru_site_before_it_was_emptied": {"neighbours_A": {"Ru": [2.64, 2.64, 2.64, 2.64, 2.64, 2.64, 2.7, 2.7, 2.7, 2.7, 2.7, 2.7]}, "next_atom_beyond_those_A": 3.78, "Voronoi_volume_A3": 13.5}, "nearest_atom_to_that_site_now_A": 2.49, "Nb_to_that_A": 2.49, "over_the_lowest_form_eV": {"r²SCAN": 0.0}}, {"form": "B", "Nb": {"neighbours_A": {"Ru": [2.63, 2.63, 2.67, 2.68, 2.68, 2.71, 2.72, 2.72, 2.78, 2.8, 2.87]}, "next_atom_beyond_those_A": 3.65, "Voronoi_volume_A3": 15.4, "from_the_nearest_Ru_site_A": 0.14, "Bader_charge_e": 1.3}, "emptiest_Ru_site_before_it_was_emptied": {"neighbours_A": {"Ru": [2.64, 2.64, 2.64, 2.64, 2.64, 2.64, 2.7, 2.7, 2.7, 2.7, 2.7, 2.7]}, "next_atom_beyond_those_A": 3.78, "Voronoi_volume_A3": 13.5}, "nearest_atom_to_that_site_now_A": 2.57, "Nb_to_that_A": 2.57, "over_the_lowest_form_eV": {"r²SCAN": 0.08}}, {"form": "C", "Nb": {"neighbours_A": {"Ru": [2.67, 2.67, 2.67, 2.68, 2.68, 2.68, 2.73, 2.73, 2.74, 2.74, 2.75, 2.75]}, "next_atom_beyond_those_A": 3.77, "Voronoi_volume_A3": 14.0, "from_the_nearest_Ru_site_A": 0.0, "Bader_charge_e": 1.31}, "emptiest_Ru_site_before_it_was_emptied": {"neighbours_A": {"Ru": [2.64, 2.64, 2.64, 2.64, 2.64, 2.64, 2.7, 2.7, 2.7, 2.7, 2.7, 2.7]}, "next_atom_beyond_those_A": 3.78, "Voronoi_volume_A3": 13.5}, "nearest_atom_to_that_site_now_A": 2.61, "Nb_to_that_A": 4.69, "over_the_lowest_form_eV": {"r²SCAN": 0.17}}], "lowest_form_over_the_lowest_state_of_Nb_here_eV": {"r²SCAN": 2.68, "PBEsol": 2.9, "RPBE": 2.54}, "main_hops": [{"hop": 1, "between_forms": ["B", "B"], "atoms_that_move_A": [["Nb", 2.43]], "Nb_at_the_top": {"neighbours_A": {"Ru": [2.44, 2.47, 2.47, 2.5, 2.91, 2.91, 2.91, 2.91]}, "next_atom_beyond_those_A": 3.51, "Voronoi_volume_A3": 17.3, "Bader_charge_e": 1.3}, "top_over_its_two_ends_eV": {"r²SCAN": [1.36, 1.36]}, "top_over_the_lowest_form_eV": {"r²SCAN": 1.43}}, {"hop": 2, "between_forms": ["B", "one that isn't listed"], "atoms_that_move_A": [["Ru", 2.66]], "Ru_at_the_top": {"neighbours_A": {"Ru": [2.4, 2.45, 2.45, 2.54, 2.8, 2.8, 2.86, 2.86]}, "next_atom_beyond_those_A": 3.41, "Voronoi_volume_A3": 16.8, "Bader_charge_e": 0.06}, "top_over_the_lowest_form_eV": {"r²SCAN": 2.31}}, {"hop": 3, "between_forms": ["B", "C"], "atoms_that_move_A": [["Ru", 2.64]], "Ru_at_the_top": {"neighbours_A": {"Ru": [2.39, 2.44, 2.44, 2.55, 2.81, 2.81, 2.82, 2.82]}, "next_atom_beyond_those_A": 3.47, "Voronoi_volume_A3": 16.8, "Bader_charge_e": 0.06}, "top_over_its_two_ends_eV": {"r²SCAN": [2.29, 2.2]}, "top_over_the_lowest_form_eV": {"r²SCAN": 2.37}}], "lowest_route_in_any_direction": {"hops_in_a_repeat": 6, "repeat_A": 2.7, "highest_hop": 3, "migration_barrier_eV": {"r²SCAN": 2.37, "PBEsol": 2.44, "RPBE": 2.18}}}, {"defect": "Nb as an interstitial, or on a site beside an interstitial Ru atom", "not_calculated": "The learned potential put this defect's forms, and any routes that it found, over 1 eV above another's."}], "at_the_boundary": [{"defect": "Nb on a site", "searched": {"PET-MAD": {"starts": 22, "forms": 6}, "r²SCAN": {"forms": 1}}, "forms": [{"form": "A", "Nb": {"height_A": 0.0, "neighbours_A": {"Ru": [2.64, 2.64, 2.65, 2.73, 2.74, 2.77, 2.77, 2.77, 2.77, 2.9, 2.9, 2.9, 2.9]}, "next_atom_beyond_those_A": 3.75, "Voronoi_volume_A3": 14.6, "from_the_nearest_Ru_site_A": 0.02, "Bader_charge_e": 1.33}, "over_the_lowest_form_eV": {"r²SCAN": 0.0}}], "lowest_form_over_the_lowest_state_of_Nb_here_eV": {"r²SCAN": 0.0, "PBEsol": 0.0, "RPBE": 0.0}}, {"defect": "Nb in place of Ru, with one Ru vacancy", "searched": {"PET-MAD": {"starts": 134, "forms": 106, "paths": 312}, "r²SCAN": {"forms": 14, "paths": 8, "further_tops_looked_at": 6}}, "forms": [{"form": "A", "Nb": {"height_A": 0.0, "neighbours_A": {"Ru": [2.72, 2.72, 2.72, 2.72, 2.72, 2.72, 2.74, 2.74, 2.94, 2.94, 2.94, 2.94]}, "next_atom_beyond_those_A": 3.64, "Voronoi_volume_A3": 16.0, "from_the_nearest_Ru_site_A": 0.08, "Bader_charge_e": 1.32}, "emptiest_Ru_site_before_it_was_emptied": {"height_A": 0.0, "neighbours_A": {"Ru": [2.53, 2.53, 2.61, 2.61, 2.61, 2.61, 2.62, 2.62, 2.62, 2.7, 2.7]}, "next_atom_beyond_those_A": 3.7, "Voronoi_volume_A3": 13.0}, "nearest_atom_to_that_site_now_A": 2.42, "Nb_to_that_A": 2.54, "over_the_lowest_form_eV": {"r²SCAN": 0.0}}, {"form": "B", "Nb": {"height_A": 2.01, "neighbours_A": {"Ru": [2.65, 2.65, 2.69, 2.73, 2.73, 2.76, 2.76, 2.82, 2.82, 2.86, 2.86]}, "next_atom_beyond_those_A": 3.48, "Voronoi_volume_A3": 16.1, "from_the_nearest_Ru_site_A": 0.28, "Bader_charge_e": 1.33}, "emptiest_Ru_site_before_it_was_emptied": {"height_A": 0.0, "neighbours_A": {"Ru": [2.53, 2.53, 2.61, 2.61, 2.61, 2.61, 2.62, 2.62, 2.62, 2.7, 2.7]}, "next_atom_beyond_those_A": 3.7, "Voronoi_volume_A3": 13.0}, "nearest_atom_to_that_site_now_A": 2.25, "Nb_to_that_A": 2.25, "over_the_lowest_form_eV": {"r²SCAN": 0.03}}, {"form": "C", "Nb": {"height_A": 0.0, "neighbours_A": {"Ru": [2.59, 2.61, 2.73, 2.77, 2.77, 2.79, 2.79, 2.8, 2.83, 2.83, 2.88, 2.88]}, "next_atom_beyond_those_A": 3.79, "Voronoi_volume_A3": 15.5, "from_the_nearest_Ru_site_A": 0.13, "Bader_charge_e": 1.31}, "emptiest_Ru_site_before_it_was_emptied": {"height_A": 0.0, "neighbours_A": {"Ru": [2.53, 2.53, 2.61, 2.61, 2.61, 2.61, 2.62, 2.62, 2.62, 2.7, 2.7]}, "next_atom_beyond_those_A": 3.7, "Voronoi_volume_A3": 13.0}, "nearest_atom_to_that_site_now_A": 2.46, "Nb_to_that_A": 2.49, "over_the_lowest_form_eV": {"r²SCAN": 0.05}}, {"form": "D", "Nb": {"height_A": 2.22, "neighbours_A": {"Ru": [2.51, 2.63, 2.65, 2.68, 2.73, 2.74, 2.74, 2.75, 2.75, 2.77, 2.9, 2.9]}, "next_atom_beyond_those_A": 3.66, "Voronoi_volume_A3": 14.3, "from_the_nearest_Ru_site_A": 0.06, "Bader_charge_e": 1.31}, "emptiest_Ru_site_before_it_was_emptied": {"height_A": 0.0, "neighbours_A": {"Ru": [2.53, 2.53, 2.61, 2.61, 2.61, 2.61, 2.62, 2.62, 2.62, 2.7, 2.7]}, "next_atom_beyond_those_A": 3.7, "Voronoi_volume_A3": 13.0}, "nearest_atom_to_that_site_now_A": 2.39, "Nb_to_that_A": 3.66, "over_the_lowest_form_eV": {"r²SCAN": 0.36}}, {"form": "E", "Nb": {"height_A": 2.23, "neighbours_A": {"Ru": [2.52, 2.63, 2.66, 2.68, 2.72, 2.73, 2.74, 2.75, 2.75, 2.75, 2.86, 2.88]}, "next_atom_beyond_those_A": 3.69, "Voronoi_volume_A3": 14.2, "from_the_nearest_Ru_site_A": 0.06, "Bader_charge_e": 1.31}, "emptiest_Ru_site_before_it_was_emptied": {"height_A": 0.0, "neighbours_A": {"Ru": [2.53, 2.53, 2.61, 2.61, 2.61, 2.61, 2.62, 2.62, 2.62, 2.7, 2.7]}, "next_atom_beyond_those_A": 3.7, "Voronoi_volume_A3": 13.0}, "nearest_atom_to_that_site_now_A": 2.42, "Nb_to_that_A": 4.57, "over_the_lowest_form_eV": {"r²SCAN": 0.4}}, {"form": "F", "Nb": {"height_A": 2.26, "neighbours_A": {"Ru": [2.52, 2.62, 2.62, 2.68, 2.7, 2.72, 2.81, 2.83, 2.86, 2.91, 2.97]}, "next_atom_beyond_those_A": 3.47, "Voronoi_volume_A3": 15.8, "from_the_nearest_Ru_site_A": 0.14, "Bader_charge_e": 1.32}, "emptiest_Ru_site_before_it_was_emptied": {"height_A": 2.28, "neighbours_A": {"Ru": [2.53, 2.61, 2.63, 2.63, 2.68, 2.68, 2.68, 2.68, 2.7, 2.7, 2.89, 2.89]}, "next_atom_beyond_those_A": 3.7, "Voronoi_volume_A3": 13.7}, "nearest_atom_to_that_site_now_A": 2.39, "Nb_to_that_A": 2.56, "over_the_lowest_form_eV": {"r²SCAN": 0.58}}, {"form": "G", "Nb": {"height_A": 1.93, "neighbours_A": {"Ru": [2.59, 2.65, 2.67, 2.68, 2.68, 2.69, 2.71, 2.75, 2.78, 2.8, 2.82]}, "next_atom_beyond_those_A": 3.69, "Voronoi_volume_A3": 15.1, "from_the_nearest_Ru_site_A": 0.09, "Bader_charge_e": 1.29}, "emptiest_Ru_site_before_it_was_emptied": {"height_A": 2.28, "neighbours_A": {"Ru": [2.53, 2.61, 2.63, 2.63, 2.68, 2.68, 2.68, 2.68, 2.7, 2.7, 2.89, 2.89]}, "next_atom_beyond_those_A": 3.7, "Voronoi_volume_A3": 13.7}, "nearest_atom_to_that_site_now_A": 2.43, "Nb_to_that_A": 2.64, "over_the_lowest_form_eV": {"r²SCAN": 0.8}}, {"form": "H", "Nb": {"height_A": 2.23, "neighbours_A": {"Ru": [2.48, 2.64, 2.68, 2.69, 2.7, 2.74, 2.74, 2.75, 2.8, 2.88, 2.94]}, "next_atom_beyond_those_A": 3.51, "Voronoi_volume_A3": 15.4, "from_the_nearest_Ru_site_A": 0.11, "Bader_charge_e": 1.3}, "emptiest_Ru_site_before_it_was_emptied": {"height_A": 1.88, "neighbours_A": {"Ru": [2.61, 2.61, 2.61, 2.67, 2.68, 2.68, 2.7, 2.7, 2.72, 2.72, 2.72, 2.72]}, "next_atom_beyond_those_A": 3.76, "Voronoi_volume_A3": 13.6}, "nearest_atom_to_that_site_now_A": 2.48, "Nb_to_that_A": 2.58, "over_the_lowest_form_eV": {"r²SCAN": 0.83}}, {"form": "I", "Nb": {"height_A": 2.23, "neighbours_A": {"Ru": [2.53, 2.61, 2.68, 2.68, 2.72, 2.72, 2.75, 2.77, 2.77, 2.77, 2.89, 2.9]}, "next_atom_beyond_those_A": 3.67, "Voronoi_volume_A3": 14.4, "from_the_nearest_Ru_site_A": 0.06, "Bader_charge_e": 1.31}, "emptiest_Ru_site_before_it_was_emptied": {"height_A": 1.88, "neighbours_A": {"Ru": [2.61, 2.61, 2.61, 2.67, 2.68, 2.68, 2.7, 2.7, 2.72, 2.72, 2.72, 2.72]}, "next_atom_beyond_those_A": 3.76, "Voronoi_volume_A3": 13.6}, "nearest_atom_to_that_site_now_A": 2.51, "Nb_to_that_A": 3.73, "over_the_lowest_form_eV": {"r²SCAN": 0.92}}], "lowest_form_over_the_lowest_state_of_Nb_here_eV": {"r²SCAN": 1.9, "PBEsol": 2.07, "RPBE": 1.82}, "main_hops": [{"hop": 1, "between_forms": ["F", "F"], "atoms_that_move_A": [["Nb", 2.42]], "Nb_at_the_top": {"height_A": 2.12, "neighbours_A": {"Ru": [2.48, 2.55, 2.57, 2.58, 2.7, 2.71, 2.81, 2.81]}, "next_atom_beyond_those_A": 3.5, "Voronoi_volume_A3": 17.2, "Bader_charge_e": 1.29}, "top_over_its_two_ends_eV": {"r²SCAN": [1.06, 1.06]}, "top_over_the_lowest_form_eV": {"r²SCAN": 1.65}}, {"hop": 2, "between_forms": ["D", "F"], "atoms_that_move_A": [["Ru", 2.26]], "Ru_at_the_top": {"height_A": 1.02, "neighbours_A": {"Ru": [2.5, 2.51, 2.55, 2.57, 2.83, 2.91, 2.92, 2.95], "Nb": [2.95]}, "next_atom_beyond_those_A": 3.21, "Voronoi_volume_A3": 16.9, "Bader_charge_e": -0.03, "moment_muB": 0.55}, "top_over_its_two_ends_eV": {"r²SCAN": [1.59, 1.37]}, "top_over_the_lowest_form_eV": {"r²SCAN": 1.95}}, {"hop": 3, "between_forms": ["G", "H"], "atoms_that_move_A": [["Nb", 2.53]], "Nb_at_the_top": {"height_A": 2.19, "neighbours_A": {"Ru": [2.39, 2.42, 2.49, 2.52]}, "next_atom_beyond_those_A": 2.89, "Voronoi_volume_A3": 17.5, "Bader_charge_e": 1.27}, "top_over_its_two_ends_eV": {"r²SCAN": [1.34, 1.32]}, "top_over_the_lowest_form_eV": {"r²SCAN": 2.15}}, {"hop": 4, "between_forms": ["one that isn't listed", "one that isn't listed"], "atoms_that_move_A": [["Ru", 2.55]], "Ru_at_the_top": {"height_A": 0.8, "neighbours_A": {"Ru": [2.37, 2.48, 2.49, 2.78, 2.85, 2.92, 2.92], "Nb": [2.47]}, "next_atom_beyond_those_A": 3.4, "Voronoi_volume_A3": 16.7, "Bader_charge_e": -0.12}, "top_over_the_lowest_form_eV": {"r²SCAN": 2.66}}, {"hop": 5, "between_forms": ["E", "I"], "atoms_that_move_A": [["Ru", 2.49]], "Ru_at_the_top": {"height_A": 0.76, "neighbours_A": {"Ru": [2.38, 2.45, 2.48, 2.51, 2.75, 2.86, 2.9, 2.92]}, "next_atom_beyond_those_A": 3.42, "Voronoi_volume_A3": 16.6, "Bader_charge_e": 0.07}, "top_over_its_two_ends_eV": {"r²SCAN": [2.27, 1.75]}, "top_over_the_lowest_form_eV": {"r²SCAN": 2.67}}], "lowest_route_along_[1-210]": {"hops_in_a_repeat": 5, "repeat_A": {"[1-210]": 2.7, "[10-1-2]": 0.0}, "highest_hop": 2, "migration_barrier_eV": {"r²SCAN": 1.95, "PBEsol": 2.0, "RPBE": 1.78}}, "lowest_route_along_[10-1-2]": {"hops_in_a_repeat": 11, "repeat_A": {"[1-210]": 1.35, "[10-1-2]": 4.86}, "highest_hop": 5, "migration_barrier_eV": {"r²SCAN": 2.67, "PBEsol": 2.76, "RPBE": 2.44}}}, {"defect": "Nb as an interstitial, or on a site beside an interstitial Ru atom", "not_calculated": "The learned potential put this defect's forms, and any routes that it found, over 1 eV above another's."}], "result": {"in the perfect crystal": {"carried_in_r²SCAN_by": "Nb in place of Ru, with one Ru vacancy", "activation_energy_eV": {"r²SCAN": 5.06, "PBEsol": 5.34, "RPBE": 4.72}}, "along [1-210]": {"carried_in_r²SCAN_by": "Nb in place of Ru, with one Ru vacancy", "activation_energy_eV": {"r²SCAN": 3.85, "PBEsol": 4.08, "RPBE": 3.6}}, "along [10-1-2]": {"carried_in_r²SCAN_by": "Nb in place of Ru, with one Ru vacancy", "activation_energy_eV": {"r²SCAN": 4.57, "PBEsol": 4.83, "RPBE": 4.26}}, "segregation_energy_eV_negative_if_bound": {"r²SCAN": -0.4, "PBEsol": -0.43, "RPBE": -0.37}, "easiest_top_over_the_lowest_state_in_the_perfect_crystal_eV": {"r²SCAN": 3.45, "PBEsol": 3.65, "RPBE": 3.23}, "easiest_direction_less_the_perfect_crystal_eV": {"r²SCAN": -1.2, "PBEsol": -1.26, "RPBE": -1.11}, "agreement": "The methods agree on the sign. In r²SCAN, PBEsol and RPBE the activation energy is lower along the boundary. They span 0.15 eV, or 12% of the largest.", "with_the_segregation_energy_counted": {"about": "That difference plus the segregation energy is the change in the activation energy of the flux of Nb, while it's dilute and in equilibrium with the perfect crystal. A strongly bound one soon fills its sites, and then gains less.", "easiest_direction_less_the_perfect_crystal_eV": {"r²SCAN": -1.61, "PBEsol": -1.68, "RPBE": -1.49}, "agreement": "The methods agree on the sign. In r²SCAN, PBEsol and RPBE that flux has a lower activation energy along the boundary. They span 0.19 eV, or 11% of the largest."}, "log10_rates": {"about": "The common logarithm of (kT/h) exp(−E/kT), per second, with that activation energy as E. The prefactor is assumed, and entropies and correlation are left out, so it may be off by a few powers of ten.", "at_100_C": {"easiest direction": {"r²SCAN": -39.1, "PBEsol": -42.2, "RPBE": -35.7, "spread": 6.5}, "perfect crystal": {"r²SCAN": -55.4, "PBEsol": -59.2, "RPBE": -50.9, "spread": 8.3}}, "at_400_C": {"easiest direction": {"r²SCAN": -15.7, "PBEsol": -17.4, "RPBE": -13.8, "spread": 3.6}, "perfect crystal": {"r²SCAN": -24.7, "PBEsol": -26.8, "RPBE": -22.2, "spread": 4.6}}}}, "structures": {"of": "Nb in place of Ru, with one Ru vacancy, at the boundary, relaxed in r²SCAN", "cell_A": [[6.7603, -4.8633, 0.0], [6.7603, 4.8633, 0.0], [0.0, 0.0, 28.8611]], "boundary_at_z_A": 14.43, "symbols": "Ru Ru Ru Ru Ru Ru Ru Ru Ru Ru Ru Ru Ru Ru Ru Ru Ru Ru Ru Ru Ru Ru Ru Ru Ru Ru Ru Ru Ru Ru Ru Ru Ru Ru Ru Ru Ru Ru Ru Ru Ru Ru Ru Ru Ru Ru Ru Ru Ru Ru Ru Ru Ru Ru Ru Ru Ru Ru Ru Ru Ru Ru Ru Ru Ru Ru Ru Ru Ru Ru Ru Ru Ru Ru Ru Ru Ru Ru Ru Ru Ru Ru Ru Ru Ru Ru Ru Ru Ru Ru Ru Ru Ru Ru Ru Ru Ru Ru Ru Ru Ru Ru Ru Ru Ru Ru Ru Ru Ru Ru Ru Ru Ru Ru Ru Ru Ru Ru Ru Ru Ru Ru Ru Ru Ru Ru Ru Ru Ru Ru Ru Ru Ru Ru Ru Ru Ru Ru Nb", "lowest_form_A": [[2.03, 2.2, 0.0], [0.68, 4.43, 0.0], [0.68, 0.77, 1.88], [0.68, 0.77, 26.98], [4.73, 2.2, 0.0], [3.38, 4.43, 0.0], [3.38, 0.77, 1.88], [3.38, 0.77, 26.98], [7.44, 2.2, 0.0], [6.08, 4.43, 0.0], [6.08, 0.77, 1.88], [6.08, 0.77, 26.98], [10.14, 2.2, 0.0], [8.79, 4.43, 0.0], [8.79, 0.77, 1.88], [8.79, 0.77, 26.98], [12.84, 2.2, 0.0], [11.49, 4.43, 0.0], [11.49, 0.77, 1.88], [11.49, 0.77, 26.98], [0.68, 3.34, 2.28], [2.03, 1.85, 3.98], [-0.68, 4.47, 4.3], [0.68, 2.98, 6.02], [2.02, 0.74, 6.37], [-0.68, 4.11, 8.06], [0.67, 1.87, 8.42], [2.03, 0.38, 10.14], [-0.68, 3.0, 10.46], [0.68, 1.49, 12.14], [0.68, 4.1, 12.5], [0.7, 0.41, 14.43], [0.68, 4.1, 16.36], [0.67, 1.49, 16.72], [-0.68, 3.0, 18.4], [2.03, 0.38, 18.73], [0.67, 1.87, 20.44], [-0.68, 4.11, 20.8], [2.02, 0.74, 22.49], [0.68, 2.98, 22.84], [-0.68, 4.47, 24.56], [2.03, 1.85, 24.88], [0.68, 3.34, 26.58], [3.38, 3.34, 2.28], [4.73, 1.86, 3.98], [2.03, 4.47, 4.3], [3.38, 2.98, 6.02], [4.73, 0.74, 6.37], [2.03, 4.11, 8.08], [3.38, 1.87, 8.42], [4.74, 0.39, 10.12], [2.01, 3.0, 10.48], [3.38, 1.51, 12.17], [3.37, 4.1, 12.54], [2.06, 2.66, 14.43], [3.44, 0.4, 14.43], [3.37, 4.1, 16.32], [3.38, 1.51, 16.69], [2.01, 3.0, 18.39], [4.74, 0.39, 18.74], [3.38, 1.87, 20.44], [2.03, 4.11, 20.78], [4.73, 0.74, 22.5], [3.38, 2.98, 22.84], [2.03, 4.47, 24.56], [4.73, 1.86, 24.88], [3.38, 3.34, 26.58], [6.08, 3.35, 2.28], [7.44, 1.86, 3.98], [4.73, 4.47, 4.3], [6.08, 2.98, 6.02], [7.44, 0.74, 6.37], [4.73, 4.11, 8.08], [6.08, 1.86, 8.42], [7.43, 0.38, 10.12], [4.74, 2.98, 10.48], [6.08, 1.5, 12.26], [6.08, 4.09, 12.56], [4.8, 2.62, 14.43], [6.08, 4.09, 16.3], [6.08, 1.5, 16.6], [4.74, 2.98, 18.38], [7.43, 0.38, 18.74], [6.08, 1.86, 20.44], [4.73, 4.11, 20.78], [7.44, 0.74, 22.5], [6.08, 2.99, 22.84], [4.73, 4.47, 24.56], [7.44, 1.86, 24.88], [6.08, 3.34, 26.58], [8.79, 3.34, 2.28], [10.14, 1.85, 3.98], [7.43, 4.47, 4.3], [8.79, 2.98, 6.02], [10.14, 0.74, 6.37], [7.44, 4.11, 8.08], [8.79, 1.87, 8.42], [10.14, 0.38, 10.14], [7.42, 2.98, 10.48], [8.78, 1.51, 12.17], [8.79, 4.1, 12.54], [7.36, 2.62, 14.43], [8.73, 0.4, 14.43], [8.79, 4.1, 16.32], [8.78, 1.51, 16.69], [7.42, 2.98, 18.38], [10.14, 0.38, 18.73], [8.79, 1.87, 20.44], [7.44, 4.11, 20.78], [10.14, 0.74, 22.49], [8.79, 2.99, 22.84], [7.44, 4.47, 24.56], [10.14, 1.85, 24.88], [8.79, 3.34, 26.58], [11.49, 3.34, 2.28], [12.84, 1.86, 3.98], [10.14, 4.47, 4.3], [11.49, 2.98, 6.02], [12.84, 0.74, 6.37], [10.14, 4.11, 8.08], [11.49, 1.87, 8.41], [12.84, 0.38, 10.14], [10.15, 3.0, 10.48], [11.49, 1.49, 12.14], [11.48, 4.1, 12.5], [10.1, 2.66, 14.43], [11.46, 0.41, 14.43], [11.48, 4.1, 16.36], [11.49, 1.49, 16.72], [10.15, 3.0, 18.39], [12.84, 0.38, 18.72], [11.49, 1.87, 20.45], [10.14, 4.11, 20.78], [12.84, 0.74, 22.49], [11.49, 2.98, 22.84], [10.14, 4.47, 24.56], [12.84, 1.86, 24.88], [11.49, 3.34, 26.58], [-0.68, 2.75, 14.43]], "top_of_the_easiest_route_A": [[2.03, 2.2, 0.0], [0.68, 4.43, 0.0], [0.68, 0.77, 1.88], [0.68, 0.77, 26.98], [4.73, 2.2, 0.0], [3.38, 4.43, 0.0], [3.38, 0.77, 1.88], [3.38, 0.77, 26.98], [7.44, 2.2, 0.0], [6.08, 4.43, 0.0], [6.08, 0.77, 1.88], [6.08, 0.77, 26.98], [10.14, 2.2, 0.0], [8.79, 4.43, 0.0], [8.79, 0.77, 1.88], [8.79, 0.77, 26.98], [12.84, 2.2, 0.0], [11.49, 4.43, 0.0], [11.49, 0.77, 1.88], [11.49, 0.77, 26.98], [0.67, 3.34, 2.28], [2.02, 1.85, 3.97], [-0.68, 4.46, 4.3], [0.67, 2.97, 6.02], [2.02, 0.73, 6.36], [-0.7, 4.1, 8.08], [0.67, 1.84, 8.43], [2.04, 0.33, 10.11], [-0.7, 2.96, 10.46], [0.66, 4.12, 12.56], [-0.67, 2.68, 14.5], [0.76, 0.42, 14.43], [0.66, 4.16, 16.35], [0.69, 1.54, 16.71], [-0.69, 3.04, 18.38], [2.04, 0.41, 18.73], [0.68, 1.89, 20.44], [-0.68, 4.14, 20.78], [2.03, 0.76, 22.5], [0.68, 3.0, 22.84], [-0.68, 4.48, 24.56], [2.03, 1.86, 24.88], [0.68, 3.35, 26.58], [3.38, 3.34, 2.28], [4.73, 1.85, 3.98], [2.03, 4.46, 4.3], [3.38, 2.97, 6.02], [4.73, 0.73, 6.36], [2.02, 4.1, 8.05], [3.37, 1.84, 8.42], [4.72, 0.36, 10.13], [2.06, 2.99, 10.42], [3.43, 1.0, 13.41], [3.35, 3.84, 12.6], [2.0, 2.78, 14.59], [3.39, 4.15, 16.34], [3.38, 1.52, 16.57], [2.04, 3.01, 18.38], [4.72, 0.41, 18.73], [3.38, 1.89, 20.44], [2.03, 4.13, 20.79], [4.74, 0.76, 22.5], [3.38, 3.0, 22.84], [2.03, 4.48, 24.56], [4.73, 1.86, 24.88], [3.38, 3.35, 26.58], [6.08, 3.34, 2.28], [7.44, 1.84, 3.98], [4.73, 4.46, 4.3], [6.08, 2.97, 6.02], [7.43, 0.72, 6.37], [4.73, 4.09, 8.08], [6.08, 1.85, 8.42], [7.42, 0.34, 10.14], [4.7, 2.96, 10.48], [6.02, 1.47, 12.15], [6.07, 4.04, 12.56], [4.76, 2.78, 14.57], [6.01, 0.43, 14.42], [6.1, 4.15, 16.36], [6.08, 1.54, 16.71], [4.72, 3.01, 18.38], [7.44, 0.41, 18.73], [6.08, 1.89, 20.44], [4.74, 4.13, 20.79], [7.44, 0.76, 22.49], [6.08, 3.0, 22.84], [4.73, 4.48, 24.56], [7.44, 1.86, 24.88], [6.08, 3.35, 26.58], [8.79, 3.34, 2.28], [10.14, 1.85, 3.98], [7.43, 4.46, 4.3], [8.78, 2.97, 6.01], [10.14, 0.72, 6.37], [7.45, 4.09, 8.1], [8.79, 1.84, 8.42], [10.15, 0.34, 10.16], [7.44, 2.96, 10.48], [8.78, 1.43, 12.13], [8.77, 3.93, 12.55], [7.43, 2.68, 14.45], [8.79, 0.46, 14.43], [8.8, 4.12, 16.34], [8.79, 1.54, 16.72], [7.45, 3.04, 18.39], [10.14, 0.41, 18.74], [8.79, 1.89, 20.45], [7.44, 4.14, 20.78], [10.14, 0.76, 22.49], [8.79, 3.0, 22.85], [7.44, 4.48, 24.56], [10.14, 1.86, 24.88], [8.79, 3.35, 26.58], [11.49, 3.34, 2.28], [12.84, 1.84, 3.98], [10.14, 4.46, 4.3], [11.49, 2.97, 6.02], [12.84, 0.73, 6.37], [10.14, 4.08, 8.06], [11.49, 1.84, 8.41], [12.83, 0.33, 10.12], [10.14, 2.97, 10.46], [11.46, 1.43, 12.15], [11.54, 3.94, 12.54], [10.15, 2.71, 14.43], [11.51, 0.45, 14.42], [11.48, 4.13, 16.33], [11.5, 1.54, 16.71], [10.14, 3.02, 18.41], [12.84, 0.41, 18.73], [11.49, 1.89, 20.45], [10.14, 4.14, 20.8], [12.84, 0.76, 22.49], [11.49, 3.0, 22.85], [10.14, 4.49, 24.56], [12.84, 1.86, 24.88], [11.49, 3.35, 26.58], [0.8, 1.52, 12.18]]}, "run_times": ["search for forms and paths on the learned potential PET-MAD, 15 runs (95 to 140 atoms): 2 to 2,195 s each on 8 vCPUs (AMD EPYC, Intel Xeon).", "search for forms and paths on the learned potential PET-MAD, 2 runs (139 to 141 atoms): 730 to 4,215 s each on 16 vCPUs (AMD EPYC, Intel Xeon).", "force constants on the learned potential PET-MAD, from which DFT's optimiser starts, 9 runs (139 to 140 atoms): 40 to 150 s each on 8 vCPUs (AMD EPYC, Intel Xeon).", "r²SCAN relaxations of forms, paths and saddles in the DFT code, 11 runs (139 to 140 atoms): 13 to 76 s each on one H100.", "r²SCAN single point, with a search for lower electronic states, in the DFT code, 15 runs (139 to 140 atoms): 46 to 72 s each on one H100.", "PBEsol stresses of the perfect crystal, for its lattice, in the DFT code (2 atoms): 13 s on 16 vCPUs (AMD EPYC).", "PBEsol single point, with a search for lower electronic states, in the DFT code, 6 runs (139 to 140 atoms): 22 to 29 s each on one H100.", "RPBE stresses of the perfect crystal, for its lattice, in the DFT code (2 atoms): 13 s on 16 vCPUs (AMD EPYC).", "RPBE single point, with a search for lower electronic states, in the DFT code, 6 runs (139 to 140 atoms): 23 to 31 s each on one H100.", "r²SCAN single point, with a search for lower electronic states, in the DFT code (140 atoms): 725 s on 16 vCPUs (AMD EPYC).", "PBEsol single point, with a search for lower electronic states, in the DFT code (140 atoms): 348 s on 16 vCPUs (AMD EPYC).", "RPBE single point, with a search for lower electronic states, in the DFT code (140 atoms): 343 s on 16 vCPUs (AMD EPYC).", "r²SCAN relaxations of forms, paths and saddles in the DFT code, 8 runs (95 to 96 atoms): 183 to 802 s each on 8 vCPUs (AMD EPYC, AMD EPYC 9755).", "r²SCAN single point, with a search for lower electronic states, in the DFT code, 8 runs (95 to 96 atoms): 676 to 1,221 s each on 8 vCPUs (AMD EPYC, AMD EPYC 9755).", "PBEsol single point, with a search for lower electronic states, in the DFT code, 4 runs (95 to 96 atoms): 238 to 472 s each on 8 vCPUs (AMD EPYC, AMD EPYC 9755).", "RPBE single point, with a search for lower electronic states, in the DFT code, 4 runs (95 to 96 atoms): 251 to 562 s each on 8 vCPUs (AMD EPYC, AMD EPYC 9755)."]}